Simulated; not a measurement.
{"formula": "LiTeI4", "space_group": "Cccm", "property": "a calculation that gave no result", "of": {"calculation": "harmonic phonons", "settings": {"functional": "r2SCAN", "listed": true}}, "method": {"name": "harmonic phonons, for the crystal as relaxed in r²SCAN+rVV10", "program": "dft"}, "caution": "Some of these results are doubtful; see the notes after them.", "structure": {"cell": {"a": 8.667, "b": 11.728, "c": 8.595}, "sites": [["Li", "4a", 0, 0, 0.25], ["Te", "4e", 0.25, 0.25, 0], ["I", "8h", 0, 0.2529, 0.25], ["I", "8l", 0.2418, 0, 0]], "relaxed_in": "r²SCAN+rVV10", "starting_structure": "a guess, made by putting other elements into another crystal's structure, and relaxing or resizing it with learned potentials"}, "ground_state": {"method": "r²SCAN+rVV10", "program": "dft", "energy_above_hull_meV_per_atom": 34, "magnetic_order": "none"}, "notes_on_the_results": {"notes": ["The spectrum isn't settled, since in the runs for the forces the crystal didn't keep the energy or the gap with which it relaxed.", "The remaining notes are on the crystal's structure and ground state.", "In our runs, under 1% of the halogen-rich crystals that began from a measured structure were metals without moments. So the real crystal may distort, split its valences or take moments, and have a gap, though HSE06 seldom opened one in such a metal's own structure."]}, "run_times": {"this_calculation": ["r²SCAN+rVV10 single point (12 atoms, 6×6×6 k-mesh): 11 s on 16 vCPUs (AMD EPYC)."]}}